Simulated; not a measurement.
{"film": "amorphous InGaZnO₄ (cooled at 270 K/ps)", "defect": "one added O", "series": "Added O atoms in amorphous InGaZnO₄ (cooled at 270 K/ps), from site to site", "method": "Plane-wave PAW DFT in our DFT code, at the one k-point (¼, ¼, ¼) and at the film's own fixed lattice. r²SCAN found the structures, with the middle of a smooth cutoff at 330 eV in the searches and then at 540 eV. HSE06, DD-PBE0 and HISS are single points at those structures, at 510 eV. DD-PBE0 has 1/ε∞ = 0.279 of exact exchange, by the film's calculated ε∞, and HISS is a double range-separated hybrid. An even number of electrons was relaxed without spin, and then tested for a lower magnetic state in r²SCAN, but in the hybrids only at a peroxide's saddles with a narrow gap. \"HSE06, relaxed\" is no single point, but has each structure converged again in HSE06. At each charge DFT relaxed starting structures about the site. Where a first round of those gave a form of the wanted sort, with an even number of electrons, a learned potential proposed more. The lowest form of that sort was taken, which needn't be the lowest in the cell. Where hops were searched, it then settled, step by step, into any lower minimum that it reaches with its charge kept, either over less than 0.2 eV or, if that minimum is no hop away, by a way no higher than its lowest hop. The film wasn't annealed about it. At −2 the added O is an oxide ion like the rest, and is taken to be the one that is left over when all O are matched to the perfect film's sites by the least movement. At 0 two O are bonded, as a peroxide. The first starts lay within about 3.5 Å of the chosen O, and were followed wherever they relaxed to. The charge −1, which has one hole within 4.2 Å of the added O, was searched from their forms. A single hole counts as trapped if two atoms have at least 0.45 of its spin in r²SCAN, by Hirshfeld's moments. r²SCAN tends to spread a hole, and to distort the film too little about it. It may find none where a hybrid would, and the hybrids' single points may bind one too weakly. That, or a missed form, would make the correlation energy U too low. So a hole was also relaxed in HSE06 directly, with the metals pushed back from one O near the defect, and the spin set there. It began from r²SCAN's lowest minimum, or from the form with no hole, and r²SCAN's starts may include its result. In \"HSE06, relaxed\", levels and comparisons between sites take the lower of the two forms, unless that hole went over 4.2 Å away. Where it's over 0.1 eV the lower, those comparisons leave out the other methods' values that involve this charge, as a film's means always do. They leave out those values in every method where HSE06's hole didn't stay at the defect, and r²SCAN's lies over 0.2 eV above one that spread or went elsewhere. A hop moves the defect by over 1.5 Å, or changes which anions are bonded to each other. It keeps its charge all the way, and in r²SCAN has a barrier back of at least 0.15 eV. Ways on which the charge leaves for a band weren't aimed at, and don't count. An oxide ion often moves by pushing on the next, so any O within 3 Å of it may make that move. But where the spare's own place moves no more than 1.5 Å, it's called a rearrangement, and isn't ranked among the ion's hops. A peroxide's paths were searched without spin, so a lower one on which its two holes part would be missed. A hop's barrier is r²SCAN's highest saddle over the start, with no zero-point energy or correction for images. Where it has several, those within 0.1 eV of that one were tested too, and some lower ones, as where its prefactor is large. So was every saddle at which a peroxide's bond is over 1.6 Å long, or shared with a third O, as the hybrids raise those. Its rate adds the waiting time over any of them that lengthens the wait by a quarter or more in some method. An untested one may still be the slowest. A rate is along that one way, and counts no time in any minimum but the start. A hop's end may fall further. A single hop may be undone, so these aren't the activation energies of diffusion. Climbing-image nudged elastic bands (NEBs) ran towards the likeliest neighbouring minima. A saddle was sought at each hump, and any that converged was relaxed down both sides, until saddles, or NEBs with no hump, joined the two ends, or a few rounds had run. The lowest hops found are given, with each sort of end in turn. Rates are from harmonic transition-state theory with quantum modes and no thermal expansion, times Skodje and Truhlar's tunnelling factor for a parabolic barrier. A prefactor is one saddle's rate divided by exp(−barrier/kT), so it includes the zero-point energy, which the barrier leaves out. Every method's rate has r²SCAN's prefactor, in which any other mode within 15 cm⁻¹ of zero counts as 15. The modes are the whole cell's, at the lower cutoff. Structures and charges are r²SCAN's. A way that was still unjoined after a few rounds of NEBs was dropped, unless those put it under every joined hop, in which case more were run. In, Ga and Zn count as bonded to O, F or N within 2.65, 2.35 and 2.5 Å, and to Cl within 0.35 more. Two anions are bonded within 2.1 Å, or 2.3 with Cl. A metal's count of O leaves out an added O₂. Its bond to O is broken or made if it passes that length by 0.15 Å on both sides.", "film's_making": "The film is modelled by 8 cubic, periodic and stoichiometric cells of 168 atoms, with no surface and no hydrogen of their own. A learned potential cooled each from a melt, at 270 K/ps from 1,900 to 700 K, at no pressure. r²SCAN relaxed the cells to zero pressure, though a cube keeps a shear stress of about 1 GPa, and aged them: it put a vacancy (neutral, and +2) or a proton at each O, or a hydride beside each metal atom, relaxed, undid that and relaxed again, and kept any form that was over 0.04 eV lower with no O–O or metal–metal bond. A wider search can still find lower ones. A sputtered or ALD film isn't made so, and its structure may differ.", "known_errors": "At 14 sites of seven such defects in two compositions, r²SCAN's search was repeated with about twice the starts and paths. Two, of F and Cl in an O's place, found lower starts and hadn't ended. Of the others' 14 lowest barriers, eight stayed within 0.05 eV, and six fell, by 3 to 23%, so a lower hop is often missed. Converged again in cells four times as large, in r²SCAN at the lower cutoff, 13 barriers moved by 0.06 eV (root mean square; 4% of their mean), and one of them by about 20%. Another, which moves 26 atoms, didn't converge there. At the same structures, 94 r²SCAN barriers, none of them O₂'s, differed in VASP by 0.05 eV (root mean square; 4% of their mean), and the oxide ion's by 9%. Against the RPA at the same structures, 131 barriers of F, Cl, N₂ and the oxide ion differed by 8% in r²SCAN, 4% in HSE06, 5% in DD-PBE0 and 14% in HISS (root mean squares, over their mean of 1.3 eV). But 31 of a peroxide were on average 5% under the RPA's in r²SCAN, and 28% over it in HSE06, 33% in DD-PBE0 and 55% in HISS. These defects' prefactors weren't tested, and nor was the harmonic approximation.", "lab_check": "We know of no measured barrier or rate that is surely this defect's, so these values are unchecked.", "cell": {"atoms": "In24 Ga24 Zn24 O96", "side_Å": 12.96, "film's_density_g/cm³": 5.75}, "site": "cell 8, site 107, an O that was chosen at random, apart from its cell's others, though its defect then led to a lower form of the cell", "charges": [{"charge": "−2", "start": {"it_is": "an oxide ion", "its_anions": [{"atom": "O", "its_metals_(and_how_many_O_each_has)": "Ga at 1.86 Å (4 O), Zn at 1.98 Å (4 O), Zn at 2.17 Å (4 O), In at 2.33 Å (6 O)", "Bader_charge_e": -1.32}]}, "search": "22 relaxations at neighbouring places, 30 NEBs and 26 saddles, some of which may be the same", "hops": [{"hop": "the spare oxide ion moves on", "the_spare's_place_moves,_whichever_O_takes_it,_by_Å": 3.04, "saddles_on_the_way": 2, "film's_change": {"furthest_move": "O by 1.64 Å", "move_over_0.5_Å": "2 O, 3 Zn and 1 Ga", "bonds_broken": "1 In–O and 4 Zn–O", "bonds_made": "1 Ga–O and 4 Zn–O"}, "saddle": {"its_unstable_mode_moves_most": "Zn", "moving_O's_metals": "Ga at 1.80 Å (4 O), Ga at 1.90 Å (5 O), Zn at 2.05 Å (4 O)", "imaginary_wavenumber_cm⁻¹": 102}, "end": {"it_is": "an oxide ion", "its_anions": [{"atom": "O", "its_metals_(and_how_many_O_each_has)": "Ga at 1.87 Å (5 O), Ga at 1.90 Å (5 O), In at 2.05 Å (5 O)", "Bader_charge_e": -1.3}]}, "end_over_the_start_eV": {"r²SCAN": 0.07, "HSE06": 0.02, "DD-PBE0": 0.01, "HISS": -0.03}, "barrier_eV": {"r²SCAN": 0.61, "HSE06": 0.69, "DD-PBE0": 0.72, "HISS": 0.84, "HSE06, relaxed": 0.7}, "barrier's_range_across_methods": {"eV": 0.23, "percent_of_their_mean": 33}, "zero-point_change_eV": -0.02, "rates": {"100 °C": {"prefactor_THz": 1.4, "log10_of_the_rate_per_second": {"r²SCAN": 3.9, "HSE06": 2.8, "DD-PBE0": 2.5, "HISS": 0.8, "HSE06, relaxed": 2.7}, "range_in_decades": 3.1}, "250 °C": {"prefactor_THz": 1.3, "log10_of_the_rate_per_second": {"r²SCAN": 6.2, "HSE06": 5.4, "DD-PBE0": 5.2, "HISS": 4.0, "HSE06, relaxed": 5.3}, "range_in_decades": 2.2}, "400 °C": {"prefactor_THz": 1.2, "log10_of_the_rate_per_second": {"r²SCAN": 7.5, "HSE06": 6.9, "DD-PBE0": 6.7, "HISS": 5.8, "HSE06, relaxed": 6.8}, "range_in_decades": 1.7}}, "notes": ["At the end, relaxing in HSE06 led to another structure, with a move of 0.6 Å, so that has no value."]}, {"hop": "the spare oxide ion moves on", "the_spare's_place_moves,_whichever_O_takes_it,_by_Å": 4.64, "saddles_on_the_way": 3, "film's_change": {"furthest_move": "O by 2.54 Å", "move_over_0.5_Å": "11 O, 4 Ga, 4 Zn and 1 In", "bonds_broken": "3 In–O, 3 Ga–O and 5 Zn–O", "bonds_made": "3 In–O, 5 Ga–O and 5 Zn–O"}, "saddle": {"its_unstable_mode_moves_most": "O", "moving_O's_metals": "Ga at 1.78 Å (4 O), Ga at 1.79 Å (4 O), Zn at 2.35 Å (4 O)", "imaginary_wavenumber_cm⁻¹": 115}, "end": {"it_is": "an oxide ion", "its_anions": [{"atom": "O", "its_metals_(and_how_many_O_each_has)": "Ga at 1.84 Å (5 O), In at 2.08 Å (6 O), In at 2.12 Å (5 O)", "Bader_charge_e": -1.28}]}, "end_over_the_start_eV": {"r²SCAN": 0.27, "HSE06": 0.39, "DD-PBE0": 0.4, "HISS": 0.52, "HSE06, relaxed": 0.4}, "barrier_eV": {"r²SCAN": 1.79, "HSE06": 1.78, "DD-PBE0": 1.78, "HISS": 1.73, "HSE06, relaxed": 1.79}, "barrier's_range_across_methods": {"eV": 0.06, "percent_of_their_mean": 4}, "zero-point_change_eV": 0.0, "other_saddles_that_slow_it": [{"over_r²SCAN's_highest_eV": {"r²SCAN": -0.03, "HSE06": -0.03, "DD-PBE0": -0.03, "HISS": 0.0}, "imaginary_wavenumber_cm⁻¹": 60, "zero-point_change_eV": 0.01, "prefactor_THz": {"100 °C": 3.7, "250 °C": 4.4, "400 °C": 4.7}}, {"over_r²SCAN's_highest_eV": {"r²SCAN": -0.1, "HSE06": -0.1, "DD-PBE0": -0.08, "HISS": 0.01}, "imaginary_wavenumber_cm⁻¹": 80, "zero-point_change_eV": -0.01, "prefactor_THz": {"100 °C": 5.9, "250 °C": 6.1, "400 °C": 6.2}}], "rates": {"100 °C": {"prefactor_THz": 7.4, "log10_of_the_rate_per_second": {"r²SCAN": -11.6, "HSE06": -11.4, "DD-PBE0": -11.4, "HISS": -11.1, "HSE06, relaxed": -11.6}, "range_in_decades": 0.5}, "250 °C": {"prefactor_THz": 8.6, "log10_of_the_rate_per_second": {"r²SCAN": -4.7, "HSE06": -4.5, "DD-PBE0": -4.5, "HISS": -4.4, "HSE06, relaxed": -4.6}, "range_in_decades": 0.3}, "400 °C": {"prefactor_THz": 9.2, "log10_of_the_rate_per_second": {"r²SCAN": -0.8, "HSE06": -0.7, "DD-PBE0": -0.7, "HISS": -0.6, "HSE06, relaxed": -0.8}, "range_in_decades": 0.2}}, "notes": ["Its rates count the other saddles given too, while the barrier and the prefactor beside them are those of r²SCAN's highest alone. A height over it is from single points at both saddles, as the search left them, with spin tested only at a narrow gap. Relaxed HSE06 takes HSE06's.", "Much of the cell rearranges on the way, so its barrier and prefactor may depend strongly on the cell's size."]}], "barriers_of_the_other_hops_that_were_found,_in_r²SCAN_at_the_lower_cutoff_eV": [2.04, 2.31], "notes": ["r²SCAN's search also met a minimum 0.96 eV under the start, with the defect 3.3 Å away and 26 of the atoms moved by over 0.5 Å. That may be a gain of the film's own."]}, {"charge": "0", "start": {"it_is": "a peroxide ion", "bonds": ["O–O at 1.503 Å"], "its_anions": [{"atom": "O", "its_metals_(and_how_many_O_each_has)": "Zn at 2.02 Å (4 O), Ga at 2.06 Å (5 O)", "Bader_charge_e": -0.71}, {"atom": "O", "its_metals_(and_how_many_O_each_has)": "Ga at 1.98 Å (5 O), Zn at 2.03 Å (5 O)", "Bader_charge_e": -0.73}]}, "search": "36 relaxations at neighbouring places, 21 NEBs and 26 saddles, some of which may be the same", "hops": [{"hop": "the O–O bond passes to another pair of O", "saddles_on_the_way": 1, "film's_change": {"furthest_move": "O by 1.38 Å", "move_over_0.5_Å": "5 O, 3 Zn and 1 In", "bonds_broken": "1 In–O and 5 Zn–O", "bonds_made": "1 In–O, 2 Ga–O and 3 Zn–O"}, "saddle": {"its_unstable_mode_moves_most": "O", "bonds": ["O–O at 2.003 Å", "O–O at 1.981 Å"], "its_anions": [{"atom": "O", "its_metals_(and_how_many_O_each_has)": "Ga at 1.86 Å (4 O), Zn at 2.07 Å (5 O), In at 2.22 Å (6 O)"}, {"atom": "O", "its_metals_(and_how_many_O_each_has)": "Zn at 2.08 Å (4 O), Ga at 2.25 Å (5 O), Ga at 2.29 Å (6 O)", "Bader_charge_e": -0.72}, {"atom": "O", "its_metals_(and_how_many_O_each_has)": "Ga at 1.90 Å (5 O), Zn at 2.02 Å (4 O), Ga at 2.02 Å (6 O)", "Bader_charge_e": -1.04}], "moving_O's_metals": "Zn at 2.08 Å (4 O), Ga at 2.25 Å (5 O), Ga at 2.29 Å (6 O)", "imaginary_wavenumber_cm⁻¹": 290}, "end": {"it_is": "a peroxide ion", "bonds": ["O–O at 1.515 Å"], "its_anions": [{"atom": "O", "its_metals_(and_how_many_O_each_has)": "Zn at 2.10 Å (4 O), Ga at 2.22 Å (5 O)", "Bader_charge_e": -0.7}, {"atom": "O", "its_metals_(and_how_many_O_each_has)": "Ga at 1.92 Å (4 O), Zn at 2.17 Å (5 O), In at 2.37 Å (6 O)", "Bader_charge_e": -0.77}]}, "end_over_the_start_eV": {"r²SCAN": 0.36, "HSE06": 0.34, "DD-PBE0": 0.36, "HISS": 0.44, "HSE06, relaxed": 0.36}, "barrier_eV": {"r²SCAN": 0.86, "HSE06": 1.3, "DD-PBE0": 1.4, "HISS": 1.77, "HSE06, relaxed": 1.3}, "barrier's_range_across_methods": {"eV": 0.91, "percent_of_their_mean": 68}, "zero-point_change_eV": -0.08, "rates": {"100 °C": {"prefactor_THz": 30.0, "log10_of_the_rate_per_second": {"r²SCAN": 1.8, "HSE06": -4.1, "DD-PBE0": -5.4, "HISS": -10.5, "HSE06, relaxed": -4.1}, "range_in_decades": 12.3}, "250 °C": {"prefactor_THz": 20.0, "log10_of_the_rate_per_second": {"r²SCAN": 5.0, "HSE06": 0.7, "DD-PBE0": -0.2, "HISS": -3.8, "HSE06, relaxed": 0.8}, "range_in_decades": 8.8}, "400 °C": {"prefactor_THz": 17.0, "log10_of_the_rate_per_second": {"r²SCAN": 6.8, "HSE06": 3.5, "DD-PBE0": 2.8, "HISS": 0.0, "HSE06, relaxed": 3.5}, "range_in_decades": 6.8}}}], "barriers_of_the_other_hops_that_were_found,_in_r²SCAN_at_the_lower_cutoff_eV": [1.06, 1.3, 1.34, 1.65, 2.27], "notes": ["r²SCAN's search also met a minimum 0.20 eV under the start, with the defect 4.3 Å away and 20 of the atoms moved by over 0.5 Å. That may be a gain of the film's own.", "In r²SCAN, HSE06, DD-PBE0, HISS and relaxed HSE06, another charge's lowest form lies under the top of every hop that was found, so it may sooner change its charge in a film that has free electrons. Doing so in place may take more."]}], "note_on_the_runs": "A run of rough relaxations has up to four, with the time of all and the steps of the longest.", "run_times": ["rough r²SCAN relaxations of a search, in our DFT code, 15 runs (169 atoms): 478 to 4,393 s each on 4 vCPUs (AMD EPYC, Intel Xeon).", "rough r²SCAN bands, with their saddles and descents, in our DFT code, 51 runs (169 atoms): 305 to 12,110 s each on 4 vCPUs (AMD EPYC, Intel Xeon).", "r²SCAN saddle search and single point, in our DFT code, 3 runs (169 atoms): 239 to 572 s each on 8 vCPUs (AMD EPYC, Intel Xeon).", "single points in HSE06, DD-PBE0, HISS, with the search for lower states, in our DFT code, 6 runs (169 atoms): 41 to 60 s each on one H100.", "HSE06 saddle search and single point, in our DFT code, 3 runs (169 atoms): 30 to 46 s each on one H100.", "r²SCAN relaxation and single point, in our DFT code, 3 runs (169 atoms): 150 to 730 s each on 8 vCPUs (AMD EPYC, Intel Xeon).", "HSE06 relaxation and single point, in our DFT code, 3 runs (169 atoms): 22 to 26 s each on one H100.", "the whole cell's rough r²SCAN force constants, by finite differences, in our DFT code, 2 runs (169 atoms): 14,639 to 15,261 s each on 4 vCPUs (AMD EPYC).", "the whole cell's rough r²SCAN force constants, by finite differences, in our DFT code, 5 runs (169 atoms): 178 to 198 s each on one H100.", "single points in r²SCAN, HSE06, DD-PBE0, HISS, with the search for lower states, in our DFT code, 3 runs (169 atoms): 41 to 64 s each on one H100."]}